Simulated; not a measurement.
{"property": "segregation of a dopant, solute or vacancy to a planar fault", "host": "Cu", "host_structure": "fcc", "fault": "top of the slip by 1/2[1 -1 0] on (1 1 0)", "guest": "Cr on a site of Cu", "series": ["Guests on sites of Cu at the top of the slip by 1/2[1 -1 0] on (1 1 0) in fcc Cu"], "definition": "A segregation energy is that of the cell with the guest at a site, less that with it at the reference, 10.8 Å from the fault's middle. A negative one means that the fault binds the guest. The crystal has slipped by 0.50 of the vector, where its energy is highest, so a negative one lowers the barrier to slip.", "method": "r²SCAN, with plane waves and PAW, in a fixed periodic cell of 136 sites, in which the faults lie 22 Å apart and the guest 8.8 Å from its images. The learned potential PET-MAD, which knows no charge, relaxed 15 starts, with the guest or its neighbours pushed off each site. r²SCAN relaxed every atom, from each ideal site, keeping each start's symmetry, with each atomic plane's centre held sideways. The plane waves faded out smoothly about a cutoff of 480 eV, with Gaussian smearing of 0.2 eV, and energies are taken to zero width. It was relaxed on 4×4×1 k-points, and its energy is on 7×7×2. The DFT code's search for lower electronic states ran on each final structure, on the coarser mesh, and included magnetic ones. PBEsol and RPBE repeated the main sites as single points on r²SCAN's structures, at 390 and 390 eV. The structures were scaled by 0.997 for PBEsol and 1.027 for RPBE, which brings the pure host to that functional's own volume. There is no spin–orbit coupling, and no vibration or temperature. Neighbours are listed out to 3.08 Å, or to 1.22 times the nearest one's distance if that is more.", "known_errors": "These segregation energies haven't been checked against measurements. Wider or longer cells, or denser k-meshes, moved the energies of ten substitutional solutes in nonmagnetic elemental metals by 0.005 eV (5%) on average, and at most by 0.02. Larger cells weren't tried in compounds. A search with three times the starts and no symmetry changed one of 13 cases drawn at random, none of them an interstitial, by over 0.01 eV. That was Ni in TiN, by 0.06, which can leave its site in several directions. A metal's expansion is an estimate, corrected by the finer mesh's stress and a guessed stiffness, and can differ by 0.05 Å from its relaxed structure's.", "segregation_energy_on_the_site_nearest_the_fault's_middle_eV": {"r2SCAN": 0.039, "PBEsol": 0.093, "RPBE": 0.066}, "agreement": "The methods agree on the sign. They span 0.054, or 82% of their mean size.", "lowest_site_near_the_fault": {"height_ang": -1.9, "segregation_energy_eV": {"r2SCAN": -0.048, "PBEsol": -0.031, "RPBE": -0.036}}, "sites": [{"height_ang": -0.75, "segregation_energy_eV": {"r2SCAN": 0.039, "PBEsol": 0.093, "RPBE": 0.066}, "r2SCAN": {"without_the_guest": {"neighbours_ang": "2 Cu at 2.328, 1 Cu at 2.465, 4 Cu at 2.476, 2 Cu at 2.528, 2 Cu at 2.932", "bader_charge_e": -0.02}, "neighbours_ang": "2 Cu at 2.394, 4 Cu at 2.568, 1 Cu at 2.609, 2 Cu at 2.617, 2 Cu at 2.831", "move_off_the_site_ang": 0.14, "bader_charge_e": 0.74, "moment_muB": 3.51, "segregation_on_the_coarser_mesh_eV": 0.028}}, {"height_ang": -1.9, "segregation_energy_eV": {"r2SCAN": -0.048, "PBEsol": -0.031, "RPBE": -0.036}, "r2SCAN": {"without_the_guest": {"neighbours_ang": "4 Cu at 2.476, 2 Cu at 2.528, 4 Cu at 2.551, 1 Cu at 2.557, 2 Cu at 2.932", "bader_charge_e": 0.01}, "neighbours_ang": "4 Cu at 2.532, 2 Cu at 2.562, 4 Cu at 2.600, 1 Cu at 2.630, 2 Cu at 2.868", "move_off_the_site_ang": 0.05, "bader_charge_e": 0.76, "moment_muB": 3.43, "segregation_on_the_coarser_mesh_eV": -0.054}}, {"height_ang": -3.21, "segregation_energy_eV": {"r2SCAN": -0.005}, "r2SCAN": {"without_the_guest": {"neighbours_ang": "1 Cu at 2.465, 1 Cu at 2.514, 4 Cu at 2.520, 2 Cu at 2.528, 4 Cu at 2.551", "bader_charge_e": 0.0}, "neighbours_ang": "1 Cu at 2.519, 6 Cu at 2.562, 1 Cu at 2.567, 4 Cu at 2.580", "move_off_the_site_ang": 0.01, "bader_charge_e": 0.75, "moment_muB": 3.4, "segregation_on_the_coarser_mesh_eV": -0.011}}, {"height_ang": -9.52, "segregation_energy_eV": {"r2SCAN": -0.002}, "r2SCAN": {"without_the_guest": {"neighbours_ang": "12 Cu at 2.529", "bader_charge_e": 0.0}, "neighbours_ang": "10 Cu at 2.564, 2 Cu at 2.571", "move_off_the_site_ang": 0.0, "bader_charge_e": 0.75, "moment_muB": 3.39, "segregation_on_the_coarser_mesh_eV": -0.014}}, {"height_ang": 10.78, "role": "the reference", "stands_at_eV": 0.0, "r2SCAN": {"without_the_guest": {"neighbours_ang": "12 Cu at 2.529", "bader_charge_e": 0.0}, "neighbours_ang": "10 Cu at 2.564, 2 Cu at 2.571", "move_off_the_site_ang": 0.0, "bader_charge_e": 0.75, "moment_muB": 3.4}}], "relaxation_volume_at_the_reference_from_the_cell's_pressure_r2SCAN_ang3": 3.8, "clean_fault_r2SCAN": {"energy_mJ_per_m2": 772, "expansion_along_the_normal_ang": 0.07, "volume_for_each_site_ang3": 11.47}, "perfect_crystal_r2SCAN": {"space_group": "Fm-3m (225)", "unstrained_cell_to_which_the_indices_refer": {"a_ang": 3.576, "b_ang": 3.576, "c_ang": 3.576, "alpha": 90.0, "beta": 90.0, "gamma": 90.0}, "bulk_modulus_at_fixed_shape_and_sites_GPa": 162}, "structures_r2SCAN": {"about": "The atoms are those nearest the guest, in Å from it, with z along the fault's normal.", "cell_ang": [[5.057, -7.151, 0.0], [5.057, 7.151, 0.0], [0.0, -1.788, 21.56]], "at_a_height_of_-0.75_ang": ["Cr 0.000 0.000 0.000", "Cu 0.000 1.888 1.473", "Cu 0.000 -1.888 1.474", "Cu 1.285 1.787 -1.323", "Cu -1.285 -1.786 -1.325", "Cu 1.285 -1.786 -1.325", "Cu -1.285 1.787 -1.323", "Cu 0.000 0.000 -2.609", "Cu 2.611 0.000 -0.168", "Cu -2.611 0.000 -0.168", "Cu 1.244 0.000 2.544", "Cu -1.244 0.000 2.544", "Cu 2.474 1.776 1.342", "Cu -2.475 -1.774 1.343", "Cu -2.474 1.776 1.342", "Cu 2.475 -1.774 1.343", "Cu 0.000 -3.538 -0.161", "Cu 0.000 3.540 -0.159", "Cu 2.532 0.001 -2.618", "Cu -2.532 0.001 -2.618", "Cu 0.000 1.806 3.874", "Cu 0.000 -1.804 3.874", "Cu 2.528 3.577 -0.140", "Cu -2.528 3.577 -0.140", "Cu 3.806 1.811 -1.314", "Cu -3.806 1.811 -1.314", "Cu 0.000 3.563 -2.624", "Cu 0.000 -3.562 -2.626", "Cu 1.264 1.783 -3.868", "Cu -1.264 -1.782 -3.869"], "at_the_reference": ["Cr 0.000 0.000 0.000", "Cu 2.563 0.000 0.000", "Cu -2.563 0.000 0.000", "Cu 1.282 -1.811 1.286", "Cu 1.282 1.811 -1.286", "Cu -1.282 -1.811 1.286", "Cu -1.282 1.811 -1.286", "Cu 1.282 -1.811 -1.287", "Cu 1.282 1.811 1.287", "Cu -1.282 -1.811 -1.287", "Cu -1.282 1.811 1.287", "Cu 0.000 0.000 -2.571", "Cu 0.000 0.000 2.571", "Cu 0.000 3.561 0.001", "Cu 0.000 -3.561 -0.001", "Cu 2.525 0.000 -2.528", "Cu 2.525 0.000 2.528", "Cu -2.525 0.000 -2.528", "Cu -2.525 0.000 2.528", "Cu -2.528 -3.576 0.000", "Cu -2.528 3.576 0.000", "Cu 0.000 -3.579 2.541", "Cu 0.000 3.579 -2.541", "Cu 3.799 -1.796 1.268", "Cu 3.799 1.796 -1.268", "Cu -3.799 -1.796 1.268", "Cu -3.799 1.796 -1.268", "Cu 0.000 3.579 2.542", "Cu 0.000 -3.579 -2.542", "Cu 1.263 -1.788 3.811"]}, "run_times": ["r²SCAN relaxation of the perfect crystal, in the DFT code (1 atoms): 12 s on 8 vCPUs (AMD EPYC).", "r²SCAN single points of the perfect crystal, in the DFT code (17 atoms): 338 s on 8 vCPUs (AMD EPYC).", "r²SCAN relaxations and single points along a slip, in the DFT code (17 atoms): 1,095 s on 16 vCPUs (AMD EPYC).", "a search of a guest's sites and forms on the learned potential PET-MAD (136 atoms): 39 s on 16 vCPUs (AMD EPYC).", "r²SCAN runs of the wide cell without a guest, in the DFT code, 2 runs (136 atoms): 189 to 1,100 s each on 16 vCPUs (AMD EPYC 9755, Intel Xeon).", "r²SCAN relaxation and single point of a guest at one site, in the DFT code (136 atoms): 1,906 s on 32 vCPUs (Intel Xeon).", "r²SCAN relaxation and single point of a guest at one site, in the DFT code, 3 runs (136 atoms): 59 to 65 s each on one H100.", "r²SCAN relaxation and single point of a guest at one site, in the DFT code (136 atoms): 1,941 s on 16 vCPUs (Intel Xeon).", "PBEsol search for the perfect crystal's volume, in the DFT code (1 atoms): 4 s on 8 vCPUs (AMD EPYC).", "PBEsol single points on r²SCAN's structures, in the DFT code, 3 runs (136 atoms): 820 to 1,402 s each on 16 vCPUs (AMD EPYC, Intel Xeon).", "RPBE search for the perfect crystal's volume, in the DFT code (1 atoms): 6 s on 8 vCPUs (AMD EPYC).", "RPBE single points on r²SCAN's structures, in the DFT code (136 atoms): 616 s on 16 vCPUs (AMD EPYC).", "RPBE single points on r²SCAN's structures, in the DFT code, 2 runs (136 atoms): 28 s each on one H100."]}